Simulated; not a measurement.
{"formula": "V11Ru", "space_group": "Immm", "property": "Bader charges", "method": {"name": "r²SCAN, with Bader's analysis of the density", "program": "our DFT code", "known_error": "In our tests on over 100 crystals, our DFT code's and VASP's mean charges of an element differed by 0.01 e in the median, and by about 0.3 e at most, in perchlorates, where our DFT code's match a calculation with all the electrons."}, "notes": ["Sites are numbered by element in the order of the structure's list, and are given only where an element's atoms differ by 0.05 e or more.", "A Bader charge is not an oxidation state: in a salt it's usually smaller, and in an alloy it also counts how the atoms share the space.", "Our own script averages the atoms' charges, and gives any maximum of the density on a bond between two like atoms of a non-metal or metalloid to those atoms.", "Electrons between the atoms, as in an electride, count as an atom's unless the density has a maximum there."], "values": {"mean_charges_e": {"V": 0.17, "Ru": -1.82}, "charges_of_unlike_sites_e": {"V1": 0.16, "V2": 0.31, "V3": 0.11, "V4": 0.05, "V5": 0.18}, "mean_basin_volumes_Å3": {"V": 12.6, "Ru": 20.2}}, "structure": {"cell": {"a": 4.224, "b": 5.969, "c": 12.572}, "sites": [["V", "2a", 0, 0, 0], ["V", "4h", 0, 0.2503, 0.5], ["V", "4i", 0, 0, 0.3296], ["V", "4j", 0.5, 0, 0.1651], ["V", "8l", 0, 0.25, 0.1665], ["Ru", "2d", 0.5, 0, 0.5]], "relaxed_in": "r²SCAN", "starting_structure": "a guess, made by putting other elements into another crystal's structure, and relaxing or resizing it with learned potentials"}, "ground_state": {"method": "r²SCAN", "program": "our DFT code", "energy_above_hull_meV_per_atom": 1, "magnetic_order": "none"}, "run_times": {"this_property": ["Our DFT code, r²SCAN single point with Bader charges (12 atoms, 540 k-points): 51 s on 4 vCPUs (AMD EPYC)."]}}